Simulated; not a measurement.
{"material": "Pm-3m LaMg(100) on P-3m1 SrMg₂Sb₂(0001)", "family": "metals on semiconductors and insulators", "design": {"substrate": "SrMg2Sb2", "film": "LaMg", "fit": 1}, "method": "One abrupt interface between two stoichiometric slabs in vacuum, at 0 K, with the film strained to the substrate. Indices are on the axes of each space group's standard setting. Each crystal was relaxed beforehand in r²SCAN+rVV10 in VASP. The learned potential PET-MAD ranked its faces and endings, and with D3 chose the arrangement, and but for magnetic metals and some other magnets set the film's thinning and inner displacements and each slab's far face, which DFT holds as they are. r²SCAN+rVV10 in our DFT code (PAW, 480 eV, dipole correction) relaxed up to 6 Å on each side of the interface, and the same atoms of each slab alone, for up to three pairs of endings. The values are those of the pair with the highest work of separation less the cost of its two cuts, which is the potential's less what the bare slabs gain in DFT. Band edges are those of the unstrained bulk crystals in HSE06, plus any spin–orbit shift from r²SCAN in VASP, lined up by the atoms' potentials in each slab's middle, and followed to the interface along any field there.", "check_against_measurements": {"summary": "The barriers were compared with published measurements on 249 pairs, whatever face was measured and with a pair's two barriers related by its measured gap, and were 0.45 eV off for electrons and 0.53 for holes (root mean square), with the largest misses on wide gaps. Their differences between two substrates under one metal beat predicting none, though for electrons only narrowly without the gaps of over 5 eV, but those between two metals on one substrate didn't: they were 0.44 eV off against 0.38, though 70% of those measured at 0.2 eV or more had the right sign. The works were compared with those of 62 pairs, mostly from liquid drops on ceramics or glass and then raised by 28% (the median by which the solid metals' calculated surface energies exceed their liquids' measured surface tensions), and were 0.76 J/m² too high on average, most of all on nitrides, SiC and diamond, and their differences were worse than predicting none (1.04 against 0.54 J/m²). The dipole is unchecked. Where two metals' barriers were calculated to differ by 0.65 eV or more, the measured difference was typically a third of that, so a ranking of metals is the calculation's, and may not hold in real contacts. The 25 electron barriers that were calculated at 0.6 eV or less, with 1.5 eV or more for holes, were 0.5 eV too low on average. About a fifth of the library was added after this comparison: most of its magnets, ordered alloys and semimetals, every crystal of over 24 atoms, and those with Pr, Nd or a noble gas. Eleven electron barriers with those metals, seven of them Cr's, were then 0.77 eV off, or 0.43 without Cr on BN, which was 2.2 eV too low. Three more were stopped unfinished.", "properties": {"electron barrier": {"bar": "missed, with an error in a change of substrate of 0.63 eV, against a bar of 0.40 and 1.31 for predicting no change", "least_change_taken_as_resolved": "0.65 eV"}, "hole barrier": {"bar": "missed, with an error in a change of substrate of 0.80 eV, against a bar of 0.40 and 1.71 for predicting no change", "least_change_taken_as_resolved": "0.8 eV"}}, "failed": {"a barrier's change between two metals on one substrate": "an error of 0.44 eV, against a bar of 0.40 and 0.38 for predicting no change", "work of separation": "an error in a change of 1.04 J/m², against a bar of 0.45 and 0.54 for predicting no change"}}, "known_limit": "Against measurements of liquid metals on crystals with a gap, this method's works of separation did worse than predicting no change. They are those of ideal, clean faces, and can be many times the measured ones, above all on diamond, SiC and nitrides.", "warnings": ["Nothing tests how far the two crystals would react in time, or whether this interface could be grown. Other faces, endings or oxygen contents can give very different values."], "caution": "Some of these results are doubtful; see the notes after them.", "substrate": {"formula": "SrMg2Sb2", "space_group": "P-3m1", "lattice_lengths_A": [4.714, 4.714, 7.824], "face": "(0001)", "cells_in_the_ending": 1, "outer_planes_before_relaxing": "Mg, Sb at 0.9 Å, Sr at 2.9 Å", "on_the_relaxed_bare_face": "each element's outermost atom lies at a depth of 0.0 Å for Mg, 0.6 Å for Sb and 2.7 Å for Sr", "hse06_gap_eV": 1.29, "r2scan_rvv10_gap_without_spin_orbit_coupling_eV": 1.3, "spin_orbit_coupling_included": true, "bare_ionisation_energy_eV": 4.08, "bare_electron_affinity_eV": 2.78}, "film": {"formula": "LaMg", "space_group": "Pm-3m", "lattice_lengths_A": [3.963, 3.963, 3.963], "face": "(100)", "cells_in_the_ending": 1, "outer_planes_before_relaxing": "La, Mg at 2.0 Å", "on_the_relaxed_bare_face": "each element's outermost atom lies at a depth of 0.0 Å for La and 1.8 Å for Mg", "note": "The lattice lengths are the unstrained crystal's, and the bare levels the strained film's.", "bare_work_function_eV": 2.51}, "fit": "6 cells of LaMg(100) on 5 of SrMg₂Sb₂(0001), with [001] along [1-100], in 96.2 Å² and 111 atoms; the film is strained by +3.0% and −0.9% in the plane and −1.7% along its normal", "values": {"electron_barrier_eV": 0.06, "hole_barrier_eV": 1.23, "work_of_separation_J_per_m2": 1.32, "shortest_distance_across_A": 3.13, "interface_dipole_eV": -0.34}, "standard_errors": {"electron_barrier_eV": 0.2, "hole_barrier_eV": 0.2, "interface_dipole_eV": 0.2}, "definitions": {"electron_barrier_eV": "The substrate's conduction edge less the Fermi level.", "hole_barrier_eV": "The Fermi level less the substrate's valence edge.", "work_of_separation_J_per_m2": "The energy to part the interface into two relaxed slabs, with the film still strained.", "shortest_distance_across_A": "The shortest distance between an atom of the substrate and one of the film.", "interface_dipole_eV": "How far joining raises the film's levels against the substrate's, from where a common vacuum level puts them.", "standard_errors": "Rough allowances for tied endings, a field in a slab, charge in r²SCAN's bands or a semimetal's gap on the k-mesh. They aren't statistical, and leave out the method's own error."}, "search": ["the learned potential PET-MAD, with D3's dispersion, relaxed 32 placings of 2 pairs of endings, and has a work of separation of 1.37 J/m² for this one", "SrMg₂Sb₂ ends, before relaxing and in one cell of its face, in Mg, Sb at 0.9 Å, Sr at 2.9 Å", "LaMg ends, before relaxing and in one cell of its face, in La, Mg at 2.0 Å"], "other_endings": ["in the same DFT with LaMg ending in Mg, La at 2.0 Å, which ranks 0.24 J/m² behind: electron barrier 0.61 eV, hole barrier 0.69 eV, dipole +0.14 eV and work of separation 1.08 J/m², with a bare work function of 3.53 eV for LaMg and Mg–Sb nearest across (its joined cell's furthest atom, of La, moved 0.60 Å; less sure, for a slab that may have changed form)"], "bonding": "shortest distance across 3.13 Å (La–Mg, the film's atom first); contacts within 1.17 times their covalent radii and 0.7 Å of both atoms' shortest: La–Mg 16.6 per nm² at 3.13–3.59 Å, La–Sb 10.4 per nm² at 3.47–3.73 Å", "structure": {"cell_A": [[0.0, 8.164, 0.0], [-11.784, -4.082, 0.0], [0.0, 0.0, 46.08]], "symbols": "Mg Sb Sr Sb Mg Mg Sb Sr Sb Mg Mg Sb Sr Sb Mg Mg Sb Sr Sb Mg Mg Sb Sr Sb Mg Mg Sb Sr Sb Mg Mg Sb Sr Sb Mg Mg Sb Sr Sb Mg Mg Sb Sr Sb Mg Mg Sb Sr Sb Mg Mg Sb Sr Sb Mg Mg Sb Sr Sb Mg Mg Sb Sr Sb Mg Mg Sb Sr Sb Mg Mg Sb Sr Sb Mg Mg La Mg La Mg La Mg La Mg La Mg La Mg La Mg La Mg La Mg La Mg La Mg La Mg La Mg La Mg La Mg La Mg La Mg La", "substrate_atoms": 75, "positions_from_the_learned_potential_A": [[-7.07, 1.36, 6.68], [-9.43, 2.72, 7.24], [-9.42, 0.0, 9.34], [-7.07, 1.36, 11.34], [-9.43, 2.72, 12.23], [-7.07, 1.36, 14.24], [-9.43, 2.72, 15.13], [-9.43, 0.0, 17.15], [-7.07, 1.36, 19.16], [-9.43, 2.72, 20.06], [-7.07, 1.36, 22.06], [-9.43, 2.72, 22.96], [-9.39, -0.02, 24.89], [-7.06, 1.31, 27.11], [-9.47, 2.74, 27.37], [-2.36, 1.36, 6.68], [-4.72, 2.72, 7.24], [-4.71, 0.0, 9.34], [-2.36, 1.36, 11.34], [-4.71, 2.72, 12.23], [-2.36, 1.36, 14.24], [-4.71, 2.72, 15.13], [-4.71, 0.0, 17.15], [-2.36, 1.36, 19.16], [-4.71, 2.72, 20.06], [-2.36, 1.36, 22.06], [-4.71, 2.72, 22.96], [-4.71, 0.01, 24.89], [-2.37, 1.18, 27.07], [-4.69, 2.82, 27.55], [-4.72, 5.45, 6.68], [-7.07, -1.36, 7.24], [-7.07, 4.08, 9.34], [-4.71, 5.44, 11.34], [-7.07, -1.36, 12.23], [-4.71, 5.44, 14.24], [-7.07, -1.36, 15.13], [-7.07, 4.08, 17.15], [-4.71, 5.44, 19.16], [-7.07, -1.36, 20.06], [-4.71, 5.44, 22.06], [-7.07, -1.36, 22.96], [-7.07, 4.1, 24.88], [-4.72, 5.5, 26.86], [-6.93, -1.45, 28.0], [-9.43, -2.72, 6.68], [-0.0, 2.72, 7.24], [-11.78, -4.08, 9.34], [-9.43, -2.72, 11.34], [-0.0, 2.72, 12.23], [-9.43, -2.72, 14.24], [-0.0, 2.72, 15.13], [0.0, 0.0, 17.15], [-9.43, -2.72, 19.16], [-0.0, 2.72, 20.06], [-9.43, -2.72, 22.06], [-0.0, 2.72, 22.96], [-0.05, -0.0, 24.88], [-9.38, -2.66, 27.07], [-0.04, 2.73, 27.53], [-0.0, 5.45, 6.68], [-2.36, 6.81, 7.24], [-2.35, 4.08, 9.34], [-0.0, 5.44, 11.34], [-2.36, 6.8, 12.23], [-0.0, 5.44, 14.24], [-2.36, 6.8, 15.13], [-2.36, 4.08, 17.15], [-0.0, 5.44, 19.16], [-2.36, 6.8, 20.06], [-0.0, 5.44, 22.06], [-2.36, 6.8, 22.96], [-2.35, 4.08, 24.88], [-0.03, 5.47, 27.06], [-2.44, 6.54, 28.09], [-6.44, -1.79, 39.4], [-4.48, 4.34, 37.46], [-6.44, -1.78, 35.51], [-4.48, 4.4, 33.36], [-6.81, -1.4, 31.46], [-4.57, 4.69, 30.25], [-6.44, 2.3, 39.4], [-4.48, 0.26, 37.46], [-6.44, 2.3, 35.51], [-4.52, 0.12, 33.66], [-6.47, 1.98, 31.86], [-4.67, 0.41, 29.57], [-10.37, -1.79, 39.4], [-8.4, 4.34, 37.46], [-10.37, -1.78, 35.51], [-8.21, 4.39, 33.6], [-10.25, -2.02, 31.71], [-7.64, 3.96, 29.67], [-10.37, 2.3, 39.4], [-8.4, 0.26, 37.46], [-10.37, 2.3, 35.51], [-8.58, 0.27, 33.67], [-10.21, 2.52, 31.7], [-9.33, 0.17, 29.46], [-2.51, 2.3, 39.4], [-0.55, 0.26, 37.46], [-2.51, 2.3, 35.51], [-0.48, 0.27, 33.67], [-2.56, 2.02, 31.71], [-0.03, 0.14, 29.42], [-2.51, 6.38, 39.4], [-0.55, 4.34, 37.46], [-2.51, 6.38, 35.51], [-0.58, 4.41, 33.45], [-2.41, 6.84, 31.5], [-0.69, 4.4, 30.3]], "relaxed_positions_A": [[-7.07, 1.36, 6.68], [-9.43, 2.72, 7.24], [-9.42, 0.0, 9.34], [-7.07, 1.36, 11.34], [-9.43, 2.72, 12.23], [-7.07, 1.36, 14.24], [-9.43, 2.72, 15.13], [-9.43, 0.0, 17.15], [-7.07, 1.36, 19.16], [-9.43, 2.72, 20.06], [-7.07, 1.36, 22.06], [-9.43, 2.72, 22.96], [-9.41, -0.0, 24.94], [-7.12, 1.4, 27.09], [-9.58, 2.73, 27.72], [-2.36, 1.36, 6.68], [-4.72, 2.72, 7.24], [-4.71, 0.0, 9.34], [-2.36, 1.36, 11.34], [-4.71, 2.72, 12.23], [-2.36, 1.36, 14.24], [-4.71, 2.72, 15.13], [-4.71, 0.0, 17.15], [-2.36, 1.36, 19.16], [-4.71, 2.72, 20.06], [-2.36, 1.36, 22.06], [-4.71, 2.72, 22.96], [-4.7, 0.01, 24.96], [-2.37, 1.24, 27.12], [-4.73, 2.76, 27.66], [-4.72, 5.45, 6.68], [-7.07, -1.36, 7.24], [-7.07, 4.08, 9.34], [-4.71, 5.44, 11.34], [-7.07, -1.36, 12.23], [-4.71, 5.44, 14.24], [-7.07, -1.36, 15.13], [-7.07, 4.08, 17.15], [-4.71, 5.44, 19.16], [-7.07, -1.36, 20.06], [-4.71, 5.44, 22.06], [-7.07, -1.36, 22.96], [-7.1, 4.09, 24.93], [-4.72, 5.44, 26.96], [-6.94, -1.36, 27.8], [-9.43, -2.72, 6.68], [-0.0, 2.72, 7.24], [-11.78, -4.08, 9.34], [-9.43, -2.72, 11.34], [0.0, 2.72, 12.23], [-9.43, -2.72, 14.24], [0.0, 2.72, 15.13], [0.0, 0.0, 17.15], [-9.43, -2.72, 19.16], [0.0, 2.72, 20.06], [-9.43, -2.72, 22.06], [0.0, 2.72, 22.96], [-0.04, 0.01, 24.96], [-9.4, -2.68, 27.08], [-0.01, 2.75, 27.68], [-0.0, 5.45, 6.68], [-2.36, 6.81, 7.24], [-2.35, 4.08, 9.34], [0.0, 5.44, 11.34], [-2.36, 6.8, 12.23], [0.0, 5.44, 14.24], [-2.36, 6.8, 15.13], [-2.36, 4.08, 17.15], [0.0, 5.44, 19.16], [-2.36, 6.8, 20.06], [0.0, 5.44, 22.06], [-2.36, 6.8, 22.96], [-2.36, 4.06, 24.93], [-0.05, 5.44, 27.0], [-2.4, 6.61, 28.01], [-6.37, -1.74, 39.59], [-4.41, 4.39, 37.65], [-6.37, -1.73, 35.7], [-4.39, 4.45, 33.6], [-6.58, -1.5, 31.71], [-4.24, 4.59, 30.33], [-6.37, 2.35, 39.59], [-4.41, 0.31, 37.65], [-6.37, 2.35, 35.7], [-4.47, 0.26, 33.86], [-6.39, 2.09, 31.94], [-4.68, 0.3, 29.64], [-10.3, -1.74, 39.59], [-8.34, 4.39, 37.65], [-10.3, -1.73, 35.7], [-8.22, 4.42, 33.76], [-10.29, -1.95, 31.9], [-7.45, 4.08, 29.58], [-10.3, 2.35, 39.59], [-8.34, 0.31, 37.65], [-10.3, 2.35, 35.7], [-8.45, 0.32, 33.78], [-10.08, 2.54, 31.74], [-9.13, 0.05, 29.57], [-2.44, 2.35, 39.59], [-0.48, 0.31, 37.65], [-2.44, 2.35, 35.7], [-0.4, 0.26, 33.84], [-2.42, 2.04, 31.85], [-0.09, 0.23, 29.61], [-2.44, 6.43, 39.59], [-0.48, 4.39, 37.65], [-2.44, 6.43, 35.7], [-0.51, 4.44, 33.6], [-2.43, 6.92, 31.75], [-0.66, 4.57, 30.33]], "largest_force_eV_per_A": 0.033}, "notes_on_the_results": {"warnings": ["The Fermi level has reached r²SCAN's own conduction band, whose carriers hold it back, so the barriers are less sure. The edges are read just behind the relaxed atoms."]}, "run_times": ["structure search with the learned potential PET-MAD and D3 (111 atoms): 155 s on 16 vCPUs (AMD EPYC).", "r²SCAN+rVV10 potentials and edges of a bulk crystal in our DFT code (5 atoms): 6 s on 16 vCPUs (AMD EPYC).", "HSE06 band edges of a bulk crystal in our DFT code (5 atoms): 12 s on 16 vCPUs (AMD EPYC).", "r²SCAN+rVV10 relaxation of a slab in our DFT code, 2 runs (75 to 111 atoms): 51 to 470 s each on 16 vCPUs (AMD EPYC).", "r²SCAN+rVV10 single point of a slab in our DFT code, 2 runs (75 to 111 atoms): 101 to 741 s each on 16 vCPUs (AMD EPYC, Intel Xeon).", "r²SCAN+rVV10 relaxation of a slab in our DFT code, 2 runs (36 atoms): 66 to 175 s each on 16 vCPUs (AMD EPYC).", "r²SCAN+rVV10 single point of a slab in our DFT code, 3 runs (36 to 111 atoms): 170 to 1,494 s each on 16 vCPUs (AMD EPYC, Intel Xeon).", "r²SCAN+rVV10 relaxation of a slab in our DFT code (111 atoms): 751 s on 16 vCPUs (AMD EPYC)."]}